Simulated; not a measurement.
{"formula": "Tl2Cu2TiS4", "space_group": "P4_2/mcm", "property": "orbital make-up of the electronic states", "method": {"name": "r²SCAN, with Löwdin's projections of the states", "program": "our DFT code", "known_error": "In our tests on 61 crystals, our DFT code and VASP agreed within 0.05 eV on a centre and 1 point on a share nine times in ten, but another choice of orbitals often changes a share by 10 to 60% of itself, and typically moves a centre by 0.1 eV, or by 0.3 for an early metal's d and 0.7 for a metal's p."}, "notes": ["Our DFT code projects the states on free atoms' orbitals, made orthogonal by Löwdin's method, and our own script averages over energy, so counts and shares are approximate.", "A shell's centre is the mean energy of the middle 80% of its filled states, over all its element's atoms, and its marks are the means around their 10% and 90% points. Its count includes its share of the bonds, so a formally empty shell has one too.", "Energies are from the valence-band top, and states are counted down to −12 eV, or −17 for Tl 6s, Tl 6p, Ti 3d and S 3p. A shell may have gaps between its marks, so its centre is a mean and needn't be a level. Weight in a distant band can pull a mark far out, and the centre too.", "The shares of the highest filled and the lowest empty state are means over any states that are degenerate with them. Those within 0.3 eV can differ, since a flatter band nearby can outweigh that state.", "The rest of the states lies in shells that aren't named, such as most elements' outer s, or in no orbital, as between the atoms. Most metals' empty p shells aren't projected on, so their neighbours' counts and shares take in part of that weight.", "These states are calculated without spin–orbit coupling, which would split Tl 6p.", "The remaining notes are on the crystal's structure and ground state.", "r²SCAN puts Cu's and Ag's filled d levels too high, so such a compound's gap is typically 0.6 to 1.1 eV too narrow, and can close.", "With spin–orbit coupling a gap in r²SCAN is usually too narrow, so it needn't be nearer the real one than the gap without."], "values": {"filled_shells": {"Tl 6s": {"electrons_per_atom": 1.9, "centre_eV": -4.87, "lower_mark_eV": -6.4, "upper_mark_eV": -2.2}, "Tl 6p": {"electrons_per_atom": 0.9, "centre_eV": null, "lower_mark_eV": null, "upper_mark_eV": -1.1}, "Cu 3d": {"electrons_per_atom": 9.7, "centre_eV": -2.06, "lower_mark_eV": -3.8, "upper_mark_eV": -0.7}, "Ti 3d": {"electrons_per_atom": 2.9, "centre_eV": -2.74, "lower_mark_eV": null, "upper_mark_eV": -0.8}, "S 3p": {"electrons_per_atom": 4.7, "centre_eV": -3.1, "lower_mark_eV": -5.2, "upper_mark_eV": -0.8}}, "shares_within_0.3_eV_of_the_valence_band_top_percent": {"S 3p": 54, "Cu 3d": 39, "Ti 3d": 2, "Tl 6p": 2, "Tl 6s": 1, "the rest": 2}, "shares_within_0.3_eV_of_the_conduction_band_bottom_percent": {"Tl 6p": 51, "Ti 3d": 30, "Cu 3d": 7, "S 3p": 5, "Tl 6s": 1, "the rest": 6}, "shares_of_the_highest_filled_state_percent": {"S 3p": 60, "Cu 3d": 35, "Tl 6s": 3, "Ti 3d": 1, "the rest": 2}, "shares_of_the_lowest_empty_state_percent": {"Tl 6p": 59, "Ti 3d": 25, "Cu 3d": 8, "S 3p": 1, "the rest": 7}}, "structure": {"cell": {"a": 5.533, "c": 13.04}, "sites": [["Tl", "4i", 0.2486, 0.2486, 0], ["Cu", "4e", 0, 0.5, 0.25], ["Ti", "2b", 0, 0, 0.25], ["S", "8o", 0.2401, 0.2401, 0.3479]], "relaxed_in": "r²SCAN", "starting_structure": "a guess, made by putting other elements into another crystal's structure, and relaxing or resizing it with learned potentials"}, "ground_state": {"method": "r²SCAN", "program": "our DFT code", "energy_above_hull_meV_per_atom": 0, "magnetic_order": "none"}, "notes_on_the_results": {"notes": ["Part of Tl 6p lies far down, among the s bands, which pull its lower mark down to −13.0 eV, and can pull its centre too, which comes out at −5.02 eV, so neither is given as a value.", "Part of Ti 3d lies far down, among the s bands, which pull its lower mark down to −7.6 eV, so that isn't given as a value."]}, "run_times": {"this_property": ["Our DFT code, r²SCAN single point with density of states (18 atoms, 75 k-points, 500-point k-mesh for the density of states): 14 s on 16 vCPUs (AMD EPYC)."]}}